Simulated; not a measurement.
{"property": "how strain changes a point defect's energies", "host": "4H-SiC", "formula": "SiC", "defect": "Be on a site of Si paired with Cl on a site of C", "symbol": "Be_Si–Cl_C", "method": "Plane-wave PAW DFT, in a supercell of 400 sites with one k-point at Γ, Gaussian smearing of 0.01 eV and no symmetry, at 0 K and without vibrations, dispersion or spin–orbit coupling. Each charge starts from its own lowest site, structure and spin, which a search of many sites, rebonded shapes and random moves had found in r²SCAN and HSE06, without strain and with an older build. HSE06 relaxed the atoms to 0.005 eV/Å without strain, and to 0.01 at each strain of the series. DD-r²SCAN and r²SCAN each moved the atoms again, without strain. Each method has its own lattice and elastic constants, and its cutoff's middle is 390 eV in HSE06, 450 eV in DD-r²SCAN and 450 eV in r²SCAN. DD-r²SCAN is a dielectric-dependent global hybrid on r²SCAN, whose 15.1% of exact exchange is the inverse of r²SCAN's optical permittivity. G₀W₀ gives only the slope of the host's gap, on r²SCAN's orbitals and lattice and among 6×6×2 k-points. Each relaxed cell was searched for lower electronic states, with an open shell's net spin held. A strained one starts from the unstrained structure and magnetic order, so another form may come lower under strain. Dipoles come from the stress less the perfect supercell's, averaged over the defect's own symmetry. Charged formation energies have Kumagai and Oba's correction, with r²SCAN's static permittivity and its slope in the strain. Their dipoles take the band edge's own slope, in place of the program's estimated offset.", "known_error": "Against measurements, and as a share of their mean size, HSE06 missed the volumes of 12 dopants in Si, Ge, GaAs and diamond by 20% on average, the pressure shifts of 16 levels in Si, Ge, GaAs and InP by 19%, and the traceless dipoles of 6 defects in Si and diamond by 26%, with every clear sign right. Most of those levels' shifts are largely the band's own. No other host was checked, and so no oxide or nitride.", "definitions": "Strain and stress are positive in tension. The conventional cell's a lies along x and its b in the plane of x and y, and tensors are listed as xx, yy, zz, yz, xz and xy. The elastic dipole is minus the formation energy's slope in the strain, with the atoms' chemical potentials fixed. The relaxation volume is that energy's slope in the pressure, where 1 Å³ is 6.24 meV/GPa. It's the crystal's change of volume at a fixed number of sites. An atom's listed neighbours are only its nearest, and may leave out bonds that are over about a tenth longer. A charged defect's values depend on where its electrons go, and have the Fermi level tied to the valence band's top unless they name the conduction band. Where a strain splits either edge, dipoles and slopes take its mean, while the series takes the highest valence state and the lowest conduction one. Under biaxial strain the crystal is a film on the named plane with a free face, and under uniaxial stress a bar along the named direction with free sides, both by linear elasticity. Slopes are for the printed orientation under each equivalent plane or direction. The series takes at each sign the one that lowers the energy most, as if the defect could turn. Each charge is oriented and turned by itself, so the difference of two charges' printed slopes needn't be a level's. The values hold only for the printed form and its copies under the host's symmetry. Any form on an unlike site or along an unlike bond (basal instead of along c, or the reverse) wasn't strained, though it can lie close in energy and have slopes of the other sign.", "notes": [], "host_crystal": {"space_group": "P6_3mc", "a_b_c_Å": {"HSE06": [3.073, 3.073, 10.056], "DD-r²SCAN": [3.069, 3.069, 10.048], "r²SCAN": [3.078, 3.078, 10.077]}, "volume_per_atom_Å3": {"HSE06": 10.28, "DD-r²SCAN": 10.25, "r²SCAN": 10.33}, "bulk_modulus_GPa": {"HSE06": 233, "DD-r²SCAN": 235, "r²SCAN": 227}, "elastic_constants_in_HSE06_GPa": {"C11": 528, "C12": 115, "C13": 58, "C33": 577, "C44": 171, "C66": 207}, "band_gap_eV": {"HSE06": 3.15, "DD-r²SCAN": 3.51, "r²SCAN": 2.61}, "gap_under_pressure_meV_per_GPa": {"HSE06": 2.4, "DD-r²SCAN": 3.0, "r²SCAN": 2.2, "G₀W₀": 4.4}, "dipole_to_add_per_unit_charge_for_the_conduction_band_in_HSE06_eV": [-2.6, -2.6, 6.7, 0.0, 0.0, 0.0]}, "states": [{"charge": 1, "net_spin_μB": 0, "structure_in_HSE06": {"point_group_within_0.1_Å": "m", "in_words": "One Be has 3 C at 1.80 to 1.81 Å, and lies 0.42 Å from a site of Si, which in the perfect crystal has 4 neighbours at a mean 1.89 Å. One Cl has 3 Si at 2.25 to 2.30 Å and 1 Be at 2.25 Å, and lies on a site of C, which in the perfect crystal has 4 neighbours at a mean 1.88 Å. The host's other largest moves are Si by 0.43 Å, Si by 0.33 Å and Si by 0.33 Å.", "nearest_atoms_Å": ["Be 0.00 1.05 0.40", "Cl 0.00 -1.05 -0.40", "C 1.55 1.56 -0.37", "C -1.55 1.56 -0.37", "C 0.00 0.67 2.16", "Si 1.81 -2.15 0.36", "Si -1.81 -2.15 0.36", "Si 0.00 -1.11 -2.69"]}, "Bader_charges_and_volumes_in_HSE06": "Be +1.66 e and 1.8 Å³; Cl -0.93 e and 18.5 Å³; the perfect host's C -2.87 e and 16.3 Å³; the perfect host's Si +2.87 e and 4.3 Å³", "elastic_dipole_eV": {"HSE06": [11.7, 11.1, 6.6, -0.3, 0.0, 0.0], "DD-r²SCAN": [12.1, 11.3, 6.8, -0.3, 0.0, 0.0], "r²SCAN": [12.0, 11.2, 6.8, -0.4, 0.0, 0.0]}, "relaxation_volume_Å3": {"HSE06": 6.8, "DD-r²SCAN": 6.9, "r²SCAN": 7.1}, "relaxation_volume_with_the_Fermi_level_at_the_conduction_band_Å3": {"HSE06": 7.1, "DD-r²SCAN": 7.3, "r²SCAN": 7.4}, "slopes_of_the_formation_energy": {"meV_per_%_of_biaxial_strain": {"(0 0 1)": {"HSE06": -216, "DD-r²SCAN": -221, "r²SCAN": -221}}, "meV_per_%_of_strain_under_uniaxial_stress": {"[1 0 0]": {"HSE06": -89, "DD-r²SCAN": -93, "r²SCAN": -93}, "[1 1 0], [0 1 0]": {"HSE06": -83, "DD-r²SCAN": -86, "r²SCAN": -86}}}}, {"charge": 0, "net_spin_μB": 1, "structure_in_HSE06": {"point_group_within_0.04_Å": "1", "in_words": "One Be has 3 C at 1.80 Å, and lies 0.41 Å from a site of Si, which in the perfect crystal has 4 neighbours at a mean 1.88 Å. One Cl has 2 Si at 2.21 Å, 1 Be at 2.22 Å and 1 Si at 2.50 Å, and lies on a site of C, which in the perfect crystal has 4 neighbours at a mean 1.88 Å. The host's other largest moves are Si by 0.59 Å, Si by 0.31 Å and Si by 0.31 Å. The largest moments, in μB, are 0.25 on Si.", "nearest_atoms_Å": ["Be -0.91 -0.52 0.37", "Cl 0.91 0.52 -0.37", "C -0.59 -2.13 -0.39", "C -0.59 -0.34 2.14", "C -2.13 0.56 -0.39", "Si 2.74 -0.48 0.34", "Si 0.95 0.55 -2.58", "Si 0.95 2.89 0.44"]}, "Bader_charges_and_volumes_in_HSE06": "Be +1.66 e and 1.8 Å³; Cl -0.91 e and 18.7 Å³", "elastic_dipole_eV": {"HSE06": [11.0, 13.4, 10.9, 0.5, 0.1, -0.2], "DD-r²SCAN": [11.2, 13.7, 11.3, 0.6, 0.1, -0.2], "r²SCAN": [10.9, 13.4, 10.9, 0.5, 0.2, -0.3]}, "relaxation_volume_Å3": {"HSE06": 8.1, "DD-r²SCAN": 8.2, "r²SCAN": 8.3}, "slopes_of_the_formation_energy": {"meV_per_%_of_biaxial_strain": {"(0 0 1)": {"HSE06": -222, "DD-r²SCAN": -228, "r²SCAN": -224}}, "meV_per_%_of_strain_under_uniaxial_stress": {"[1 0 0]": {"HSE06": -73, "DD-r²SCAN": -76, "r²SCAN": -75}, "[1 1 0]": {"HSE06": -93, "DD-r²SCAN": -97, "r²SCAN": -94}, "[0 1 0]": {"HSE06": -97, "DD-r²SCAN": -100, "r²SCAN": -100}}}}, {"charge": -1, "net_spin_μB": 0, "structure_in_HSE06": {"point_group_within_0.1_Å": "1", "in_words": "One Be has 3 C at 1.80 to 1.81 Å, and lies 0.40 Å from a site of Si, which in the perfect crystal has 4 neighbours at a mean 1.88 Å. One Cl has 2 Si at 2.19 to 2.20 Å and 1 Be at 2.22 Å, and lies on a site of C, which in the perfect crystal has 4 neighbours at a mean 1.88 Å. The host's other largest moves are Si by 0.73 Å and Si by 0.30 Å.", "nearest_atoms_Å": ["Be -0.91 -0.52 0.37", "Cl 0.91 0.52 -0.37", "C -0.60 -2.13 -0.39", "C -0.60 -0.34 2.14", "C -2.14 0.55 -0.39", "Si 2.73 -0.48 0.34", "Si 0.94 0.55 -2.56", "Si 0.95 3.01 0.49"]}, "Bader_charges_and_volumes_in_HSE06": "Be +1.66 e and 1.8 Å³; Cl -0.91 e and 18.8 Å³", "elastic_dipole_eV": {"HSE06": [10.5, 15.3, 14.3, 1.1, 0.1, -0.4], "DD-r²SCAN": [10.6, 15.7, 14.9, 1.2, 0.1, -0.4], "r²SCAN": [10.3, 15.2, 14.2, 1.1, 0.1, -0.6]}, "relaxation_volume_Å3": {"HSE06": 9.2, "DD-r²SCAN": 9.4, "r²SCAN": 9.3}, "relaxation_volume_with_the_Fermi_level_at_the_conduction_band_Å3": {"HSE06": 8.8, "DD-r²SCAN": 8.9, "r²SCAN": 9.0}, "slopes_of_the_formation_energy": {"meV_per_%_of_biaxial_strain": {"(0 0 1)": {"HSE06": -229, "DD-r²SCAN": -236, "r²SCAN": -229}}, "meV_per_%_of_strain_under_uniaxial_stress": {"[1 0 0]": {"HSE06": -62, "DD-r²SCAN": -64, "r²SCAN": -62}, "[1 1 0]": {"HSE06": -101, "DD-r²SCAN": -105, "r²SCAN": -101}, "[0 1 0]": {"HSE06": -109, "DD-r²SCAN": -113, "r²SCAN": -112}}}}], "levels": [{"transition": "(+1/0)", "notes": ["These charges' lowest forms are different centres, on unlike sites, along unlike axes or with their parts exchanged. So this level and its shifts hold only if the defect can move from one to the other."], "above_the_valence_band_eV": {"HSE06": 2.54, "DD-r²SCAN": 2.62, "r²SCAN": 2.03}, "growth_of_its_distance_from_the_valence_band_meV_per_GPa": {"HSE06": 8, "DD-r²SCAN": 8, "r²SCAN": 8}, "growth_of_its_distance_from_the_conduction_band_meV_per_GPa": {"HSE06": -6, "DD-r²SCAN": -5, "r²SCAN": -5}}, {"transition": "(0/-1)", "above_the_valence_band_eV": {"HSE06": 2.82, "DD-r²SCAN": 3.01, "r²SCAN": 2.39}, "growth_of_its_distance_from_the_valence_band_meV_per_GPa": {"HSE06": 7, "DD-r²SCAN": 7, "r²SCAN": 7}, "growth_of_its_distance_from_the_conduction_band_meV_per_GPa": {"HSE06": -5, "DD-r²SCAN": -4, "r²SCAN": -4}}], "agreement_of_the_methods": "Each of the defect's volumes and slopes has 3 methods. Of the 20 that aren't close to zero, they agree on every sign, and their range is a median 4% of the largest size. They agree on the order of the charges' volumes.", "series_in_HSE06": {"hydrostatic_pressure": {"volume_change_%": [-1.5, 0.0, 1.5], "pressure_GPa": [3.6, 0.0, -3.38], "band_gap_eV": [3.154, 3.146, 3.137], "charge_+1": {"change_in_formation_energy_meV": [146, 0, -148], "the_same_at_the_conduction_band_meV": [154, 0, -157], "mean_distance_from_Be_to_its_3_nearest_C_Å": [1.79, 1.801, 1.812], "mean_distance_from_Cl_to_its_3_nearest_Si_Å": [2.253, 2.265, 2.276]}, "charge_0": {"change_in_formation_energy_meV": [175, 0, -177], "mean_distance_from_Be_to_its_3_nearest_C_Å": [1.791, 1.803, 1.815], "mean_distance_from_Cl_to_its_2_nearest_Si_Å": [2.201, 2.211, 2.22]}, "charge_-1": {"change_in_formation_energy_meV": [199, 0, -201], "mean_distance_from_Be_to_its_3_nearest_C_Å": [1.793, 1.804, 1.816], "mean_distance_from_Cl_to_its_2_nearest_Si_Å": [2.185, 2.194, 2.203]}, "(+1/0)_between_different_centres_above_the_valence_band_eV": [2.572, 2.543, 2.514], "(0/-1)_above_the_valence_band_eV": [2.849, 2.825, 2.801]}, "biaxial_strain_on_(0 0 1)": {"strain_%": [-2.0, -1.0, 0.0, 1.0, 2.0], "stress_GPa": [-13.71, -6.58, 0.0, 6.06, 11.62], "volume_change_per_unit_strain": 1.8, "band_gap_eV": [2.986, 3.073, 3.146, 3.145, 3.042], "rise_of_the_valence_top_beyond_its_mean_slope_meV": [14, 3, 0, 62, 158], "charge_+1": {"change_in_formation_energy_meV": [426, 215, 0, -159, -293], "the_same_at_the_conduction_band_meV": [267, 142, 0, -160, -397], "mean_distance_from_Be_to_its_3_nearest_C_Å": [1.778, 1.79, 1.801, 1.812, 1.824], "mean_distance_from_Cl_to_its_3_nearest_Si_Å": [2.239, 2.252, 2.265, 2.277, 2.29]}, "charge_0": {"change_in_formation_energy_meV": [408, 213, 0, -230, -477], "mean_distance_from_Be_to_its_3_nearest_C_Å": [1.78, 1.791, 1.803, 1.814, 1.826], "mean_distance_from_Cl_to_its_2_nearest_Si_Å": [2.197, 2.204, 2.211, 2.217, 2.223]}, "charge_-1": {"change_in_formation_energy_meV": [393, 213, 0, -303, -662], "mean_distance_from_Be_to_its_3_nearest_C_Å": [1.782, 1.793, 1.804, 1.816, 1.827], "mean_distance_from_Cl_to_its_2_nearest_Si_Å": [2.179, 2.187, 2.194, 2.201, 2.208]}, "(+1/0)_between_different_centres_above_the_valence_band_eV": [2.525, 2.542, 2.543, 2.471, 2.359], "(0/-1)_above_the_valence_band_eV": [2.81, 2.825, 2.825, 2.752, 2.64]}, "uniaxial_stress_along_[1 0 0]_unless_another_is_named": {"strain_%": [-1.0, 0.0, 1.0], "stress_GPa": [-5.12, 0.0, 4.87], "volume_change_per_unit_strain": 0.71, "band_gap_eV": [3.04, 3.146, 3.068], "rise_of_the_valence_top_beyond_its_mean_slope_meV": [55, 0, 50], "charge_+1": {"direction": ["[1 1 0]", null, "[1 0 0]"], "change_in_formation_energy_meV": [135, 0, -43], "the_same_at_the_conduction_band_meV": [29, 0, -121], "mean_distance_from_Be_to_its_3_nearest_C_Å": [1.799, 1.801, 1.81], "mean_distance_from_Cl_to_its_3_nearest_Si_Å": [2.261, 2.265, 2.273]}, "charge_0": {"direction": ["[1 0 0]", null, "[0 1 0]"], "change_in_formation_energy_meV": [69, 0, -104], "mean_distance_from_Be_to_its_3_nearest_C_Å": [1.8, 1.803, 1.812], "mean_distance_from_Cl_to_its_2_nearest_Si_Å": [2.206, 2.211, 2.215]}, "charge_-1": {"direction": ["[1 0 0]", null, "[0 1 0]"], "change_in_formation_energy_meV": [1, 0, -168], "mean_distance_from_Be_to_its_3_nearest_C_Å": [1.802, 1.804, 1.813], "mean_distance_from_Cl_to_its_2_nearest_Si_Å": [2.19, 2.194, 2.198]}, "(+1/0)_between_different_centres_above_the_valence_band_eV": [2.477, 2.543, 2.482], "(0/-1)_above_the_valence_band_eV": [2.757, 2.825, 2.761]}}, "run_times": ["HSE06 relaxation and search for lower states of the perfect supercell, in the DFT code (400 atoms): 36 s on one H200.", "HSE06 relaxation and search for lower states, in the DFT code, 3 runs (400 atoms): 34 to 39 s each on one H100.", "HSE06 relaxations and searches for lower states under strain of the perfect supercell, in the DFT code, 4 runs (400 atoms): 63 to 113 s each on one H200.", "HSE06 relaxations and searches for lower states under strain of the perfect supercell, in the DFT code (400 atoms): 61 s on one H100.", "HSE06 relaxations and searches for lower states under strain, in the DFT code, 3 runs (400 atoms): 202 to 231 s each on one H100.", "DD-r²SCAN relaxation and search for lower states of the perfect supercell, in the DFT code (400 atoms): 45 s on one H100.", "DD-r²SCAN relaxation and search for lower states, in the DFT code, 3 runs (400 atoms): 45 to 49 s each on one H100.", "r²SCAN relaxation and search for lower states of the perfect supercell, in the DFT code (400 atoms): 122 s on 16 vCPUs (AMD EPYC).", "r²SCAN relaxation and search for lower states, in the DFT code, 3 runs (400 atoms): 181 to 281 s each on 16 vCPUs (Intel Xeon 6975P-C, Intel Xeon Platinum 8375C)."]}